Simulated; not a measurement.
{"formula": "Sc3Pd4Sn4", "space_group": "Immm", "property": "plasma frequency and Fermi velocity", "method": {"name": "r²SCAN", "program": "The DFT code and BoltzTraP2 26.3.1", "known_error": "In our tests on 28 metals, its plasma frequencies missed the measured ones by 13% in the median and were mostly too high, most of all in the magnets Fe and FeSn, at 1.7 and 2.6 times the measured."}, "notes": ["BoltzTraP2 interpolated the bands from 1151 irreducible k-points. The sums over the Fermi surface are at 300 K, without spin–orbit coupling. The plasma frequency is Drude's, unscreened. All electrons are taken to have one mean free path λ, which isn't calculated. Correlations that make electrons heavier are left out."], "values": {"plasma_frequency_eV": 2.87, "rms_fermi_velocity_1e5_m_per_s": 3.03, "resistivity_times_mean_free_path_1e-16_ohm_m2": 20.3, "lowest_plasma_frequency_eV": 2.33, "highest_plasma_frequency_eV": 3.25, "resistivity_times_mean_free_path_along_best_axis_1e-16_ohm_m2": 17.1, "resistivity_times_mean_free_path_along_worst_axis_1e-16_ohm_m2": 29.3}, "structure": {"cell": {"a": 4.256, "b": 7.322, "c": 14.204}, "sites": [["Sc", "2a", 0, 0, 0], ["Sc", "4j", 0.5, 0, 0.372], ["Pd", "8l", 0, 0.2962, 0.3217], ["Sn", "4h", 0, 0.1974, 0.5], ["Sn", "4i", 0, 0, 0.2141]], "relaxed_in": "r²SCAN", "starting_structure": "a guess, made by putting other elements into a structure that a learned potential had relaxed, and scaling its cell"}, "ground_state": {"method": "r²SCAN", "program": "dft", "energy_above_hull_meV_per_atom": 87, "magnetic_order": "none"}, "notes_on_the_results": {"notes": ["The plasma frequency is 3.25 eV along a, 2.96 along c and 2.33 along b, with a root mean square of 2.87. On their own k-mesh, these sums have 0.69 states per eV and atom at the Fermi level.", "The resistivity times λ is 17.1 × 10⁻¹⁶ Ω m² along c, 18.2 along a and 29.3 along b, with a harmonic mean of 20.3."]}, "run_times": {"this_property": ["r²SCAN single point with band energies, 7 runs (11 atoms, 192 k-points): from 9 s (bands at 77 k-points) to 34 s (bands at 1,151 k-points) on 16 vCPUs (AMD EPYC), summing to 2.4 min.", "BoltzTraP2, band interpolation and Boltzmann transport, 4 runs (11 atoms, 6 bands): from 3 s (77 irreducible k-points) to 8 s (1,151 irreducible k-points) on 4 vCPUs (AMD EPYC), summing to 17 s.", "Together these used 39 vCPU-minutes."]}}